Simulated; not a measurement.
{"formula": "Zr2WPt", "space_group": "P4/mmm", "property": "plasma frequency and Fermi velocity", "method": {"name": "r²SCAN", "program": "The DFT code and BoltzTraP2 26.3.1", "known_error": "In our tests on 28 metals, its plasma frequencies missed the measured ones by 13% in the median and were mostly too high, most of all in the magnets Fe and FeSn, at 1.7 and 2.6 times the measured."}, "notes": ["BoltzTraP2 interpolated the bands from 256 irreducible k-points. The sums over the Fermi surface are at 300 K, without spin–orbit coupling. The plasma frequency is Drude's, unscreened. All electrons are taken to have one mean free path λ, which isn't calculated. Correlations that make electrons heavier are left out."], "values": {"plasma_frequency_eV": 4.69, "rms_fermi_velocity_1e5_m_per_s": 5.08, "resistivity_times_mean_free_path_1e-16_ohm_m2": 12.6, "lowest_plasma_frequency_eV": 3.87, "highest_plasma_frequency_eV": 5.05, "resistivity_times_mean_free_path_along_best_axis_1e-16_ohm_m2": 10.6, "resistivity_times_mean_free_path_along_worst_axis_1e-16_ohm_m2": 19.6}, "structure": {"cell": {"a": 3.364, "c": 6.561}, "sites": [["Zr", "2g", 0, 0, 0.2457], ["W", "1c", 0.5, 0.5, 0], ["Pt", "1d", 0.5, 0.5, 0.5]], "relaxed_in": "r²SCAN", "starting_structure": "a guess, made by putting other elements into a known structure and scaling its cell"}, "ground_state": {"method": "r²SCAN", "program": "dft", "energy_above_hull_meV_per_atom": 149, "magnetic_order": "none"}, "notes_on_the_results": {"notes": ["The plasma frequency is 5.05 eV in the ab plane and 3.87 along c, with a root mean square of 4.69. On their own k-mesh, these sums have 0.60 states per eV and atom at the Fermi level.", "The resistivity times λ is 10.6 × 10⁻¹⁶ Ω m² in the ab plane and 19.6 along c, with a harmonic mean of 12.6."]}, "run_times": {"this_property": ["r²SCAN single point with band energies, 3 runs (4 atoms, 576 k-points): from 12 s (bands at 105 k-points) to 15 s (bands at 320 k-points) on 4 vCPUs (AMD EPYC), summing to 39 s.", "BoltzTraP2, band interpolation and Boltzmann transport, 2 runs (4 atoms, 5 bands): 10 s (105 irreducible k-points) and 10 s (256 irreducible k-points) on 4 vCPUs (AMD EPYC).", "Together these used 3.9 vCPU-minutes."]}}